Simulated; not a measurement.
{"formula": "KLuCr2O8", "space_group": "P-3m1", "property": "effective masses", "method": {"name": "r²SCAN without spin–orbit coupling or phonons, as the bare bands' conductivity masses, averaged over each edge's carriers at 300 K", "program": "The DFT code and BoltzTraP2 26.3.1", "known_error": "We have no test on bands as narrow as its holes', whose masses depend strongly on the functional, and whose real carriers often hop as small polarons, while in our tests the electrons' masses of 12 semiconductors were 8% off HSE06's."}, "notes": ["A carrier's mass is the harmonic mean over directions.", "The distance to the next band is the least at one k-point, among the states within 0.1 eV of the edge.", "r²SCAN puts lutetium's filled 4f level too high, so it may form the valence top here or mix into it, where a real crystal's doesn't.", "The remaining notes are on the crystal's structure and ground state.", "In a chromate or an alkali metal's vanadate, the gap in r²SCAN can be too wide, as four were by 15 to 23% in our tests."], "values": {"electron_mass_mₑ": 2.6, "electron_masses_by_direction_mₑ": {"in the ab plane": 1.9, "along c": 11}, "electron_density_of_states_mass_mₑ": 4.3, "effective_density_of_conduction_states_at_300_K_per_cm3": 2.3e+20, "conduction_bottom_at": "Γ", "distance_to_the_next_conduction_band_eV": 0.0, "hole_mass_mₑ": 4.8, "hole_masses_by_direction_mₑ": {"in the ab plane": 3.4, "along c": 30}, "hole_density_of_states_mass_mₑ": 6.7, "effective_density_of_valence_states_at_300_K_per_cm3": 4.4e+20, "valence_top_at": "Γ", "distance_to_the_next_valence_band_eV": 0.04}, "structure": {"cell": {"a": 5.651, "c": 7.383}, "sites": [["K", "1a", 0, 0, 0], ["Lu", "1b", 0, 0, 0.5], ["Cr", "2d", "1/3", "2/3", 0.2412], ["O", "2d", "1/3", "2/3", 0.0256], ["O", "6i", 0.1737, 0.8263, 0.3148]], "relaxed_in": "r²SCAN", "starting_structure": "a guess, made by putting other elements into a known structure and scaling its cell"}, "ground_state": {"method": "r²SCAN", "program": "dft", "energy_above_hull_meV_per_atom": 0, "magnetic_order": "none"}, "notes_on_the_results": {"notes": ["Two bands meet at the conduction bottom, to within 5 meV."]}, "run_times": {"this_property": ["r²SCAN single point with band energies (12 atoms, 48 k-points, bands at 38 k-points): 13 s on 4 vCPUs (Intel Xeon).", "r²SCAN single point with band energies, 4 runs (12 atoms, 48 k-points): from 7 s (bands at 101 k-points) to 10 s (bands at 320 k-points) on 16 vCPUs (Intel Xeon), summing to 36 s.", "BoltzTraP2, band interpolation and Boltzmann transport (12 atoms, 10 bands, 327 irreducible k-points): 6 s on 4 vCPUs (AMD EPYC).", "Together these used 11 vCPU-minutes."]}}